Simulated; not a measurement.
{"formula": "Ba7Ti(BO3)6", "space_group": "R-3", "property": "effective masses", "method": {"name": "r²SCAN without spin–orbit coupling or phonons, as the bare bands' conductivity masses, averaged over each edge's carriers at 300 K", "program": "The DFT code and BoltzTraP2 26.3.1"}, "notes": ["A carrier's mass is the harmonic mean over directions.", "The distance to the next band is the least at one k-point, among the states within 0.1 eV of the edge.", "A density-of-states mass gives the effective density of states at 300 K, and can lie under the conductivity mass where a band isn't parabolic.", "Values are capped at 50 mₑ. A heavier mass is only rough, and the interpolation's noise can make it far too light.", "Coordinates of k are in the reciprocal axes of the conventional cell.", "The remaining notes are on the crystal's structure and ground state.", "In a wide-gap oxide of Ti, V, Nb, Ta, Mo or W, the gap in r²SCAN is typically 0 to 15% below the measured edge of absorption, by our tests."], "caution": "Some of these results are doubtful; see the notes after them.", "structure": {"cell": {"a": 13.055, "c": 9.579}, "sites": [["Ba", "3a", 0, 0, 0], ["Ba", "18f", 0.0403, 0.4707, 0.3031], ["Ti", "3b", 0, 0, 0.5], ["B", "18f", 0.0595, 0.1908, 0.2521], ["O", "18f", 0.0079, 0.2544, 0.2098], ["O", "18f", 0.0362, 0.1411, 0.388], ["O", "18f", 0.0386, 0.8633, 0.1707]], "relaxed_in": "r²SCAN", "starting_structure": "a guess, made by putting other elements into another crystal's structure, and relaxing or resizing it with learned potentials"}, "values": {"electron_mass_mₑ": "over 50", "electron_masses_by_direction_mₑ": {"in the ab plane": "over 50", "along c": "over 50"}, "electron_density_of_states_mass_mₑ": 22, "effective_density_of_conduction_states_at_300_K_per_cm3": 2.5e+21, "conduction_bottom_at": "Γ", "distance_to_the_next_conduction_band_eV": 0.02, "hole_mass_mₑ": 7.2, "hole_masses_by_direction_mₑ": {"in the ab plane": 8.6, "along c": 5.4}, "hole_density_of_states_mass_mₑ": 14, "effective_density_of_valence_states_at_300_K_per_cm3": 1.3e+21, "valence_top_at": "near k = (0.12, 0.53, 0.18)", "distance_to_the_next_valence_band_eV": 0.0}, "ground_state": {"method": "r²SCAN", "program": "dft", "energy_above_hull_meV_per_atom": 0, "magnetic_order": "none"}, "notes_on_the_results": {"notes": ["Electrons, whose edge lies at Γ: 130 mₑ in the ab plane and 180 along c, with a harmonic mean of 140. Their density-of-states mass, with all bands and valleys, is 21.8 mₑ. At the edge's own wavevector, the next band lies 0.08 eV higher. Among the states within 0.1 eV of the edge, that vertical distance falls to about 0.02 eV."], "on_the_method": {"known_error": "We have no test on bands as narrow as its electrons' and holes', whose masses depend strongly on the functional, and whose real carriers often hop as small polarons."}}, "run_times": {"this_property": ["r²SCAN single point with band energies, 5 runs (32 atoms, 3×3×3 k-mesh): from 10 s (bands at 23 k-points) to 57 s (bands at 320 k-points) on 16 vCPUs (AMD EPYC), summing to 2.7 min.", "r²SCAN single point with band energies (32 atoms, 3×3×3 k-mesh, bands at 1 k-point): 12 s on 4 vCPUs (AMD EPYC).", "BoltzTraP2, band interpolation and Boltzmann transport (32 atoms, 9 bands, 278 irreducible k-points): 4 s on 4 vCPUs (Intel Xeon).", "Together these used 45 vCPU-minutes."]}}